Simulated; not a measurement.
{"title": "Diffusion of W through hexagonal NbN, as an interstitial", "series": ["Guests in hexagonal NbN, between the sites", "W in conducting nitrides, between the sites"], "method": "Plane-wave PAW DFT in our DFT code, in a neutral periodic cell of the ideal crystal, of fixed size, at 0 K, with no zero-point energy or spin–orbit coupling. The learned potential PET-OMat-S 1.0 proposed starting structures, and gives none of the values. r²SCAN relaxed them with quicker settings: a 2×2×2 k-mesh, a smearing of 0.2 eV, coarser grids, larger cores for a host's late metals, and plane waves that fade out around 390 eV. r²SCAN's energies are single points at those structures, on a 6×6×6 mesh (interpolated from a coarser one) with that cutoff at 510 eV and a search for lower electronic and magnetic states, and are extrapolated from a smearing of 0.1 eV to none. PBEsol, RPBE and optB86b-vdW gave single points on the coarse mesh, with spin only where r²SCAN has moments and with those structures stretched to each one's own lattice, and take r²SCAN's correction for the mesh. HSE06 did likewise at r²SCAN's lattice, for r²SCAN's lowest form and highest saddle alone, though a hybrid on so coarse a mesh is unreliable in a conductor.", "search": "The potential found 22 forms and tried 131 paths between them. r²SCAN then made 37 relaxations, screened the saddles that could matter by single points, and made 34 climbing-image elastic bands, from bent starts. No saddle's vibrations were calculated. The search lets the guest push out a host atom that stays near, but adds no other defect to the ideal crystal. This is diffusion through the perfect lattice, while in a real film grain boundaries are often much faster.", "definitions": "The migration barrier is the highest saddle of the lowest path found on which the guest can travel without end, over the defect's lowest form. The highest saddle over the guest's own element is the solution energy plus the barrier. The guest comes from body-centred cubic W. A relaxation volume is by how much the defect would swell the crystal at a fixed shape (which the bulk modulus also assumes), and directions are on the conventional cell's three axes.", "known_errors": "Interstitials' barriers in compounds haven't been checked against measurements. In tests, a final mesh 1.6 times as dense moved 9 barriers by 0.01 eV on average (0.4% of their size, and 0.03 eV at most), and 21 vacancies' formation energies by 0.03 eV on average (1.4% of their size, and 0.13 eV at most). Cells of twice the size moved 14 barriers by 0.09 eV on average (3.0% of their size, and 0.39 eV at most), and 12 vacancies' formation energies by 0.07 eV on average (2.3% of their size, and 0.29 eV at most). VASP in our DFT code's place moved 7 barriers by 0.01 eV on average (0.3% of their size, and 0.02 eV at most), and 4 vacancies' formation energies by 0.01 eV on average (0.3% of their size, and 0.02 eV at most). The search can miss a lower path or form. Of 53 routes that a test searched again, twice as hard and with other potentials, 4 ended with a saddle or a resting form over 0.1 eV lower, and 2 with one that much higher, by up to 23% of the barrier. ", "doubts": ["Some of these results are doubtful; see the notes after them."], "host": {"name": "hexagonal NbN", "structure": "WC type", "space_group": "P-6m2 (187)", "r²SCAN lattice constants, Å": [2.953, 2.953, 2.876], "r²SCAN bulk modulus, GPa": 332, "supercell": "128 sites, at least 11.5 Å from their images", "formation energy, eV per atom": {"r²SCAN": -1.33, "PBEsol": -1.33, "RPBE": -0.95, "optB86b-vdW": -1.34}, "r²SCAN mean Bader charges, e": {"Nb": 1.59, "N": -1.59}, "r²SCAN chemical potentials, in eV from the pure elements'": {"Nb-rich": {"Nb": 0.0, "N": -2.66}, "N-rich": {"Nb": -2.66, "N": 0.0}}}, "values": {"migration barrier, eV": {"r²SCAN": 2.28, "PBEsol": 2.2, "RPBE": 2.43, "optB86b-vdW": 2.1, "HSE06": 2.69}, "solution energy, eV": {"r²SCAN": 12.5, "PBEsol": 12.36, "RPBE": 11.47, "optB86b-vdW": 12.25}, "highest saddle over the guest's own element, eV": {"r²SCAN": 14.78, "PBEsol": 14.56, "RPBE": 13.9, "optB86b-vdW": 14.35}, "directions": "That barrier is for travel along [0 0 1] or any equivalent.", "migration barrier in all three dimensions, eV": {"r²SCAN": 2.59, "PBEsol": 2.73, "RPBE": 2.8, "optB86b-vdW": 2.55}, "agreement": "r²SCAN, PBEsol, RPBE and optB86b-vdW put the migration barrier from 2.10 to 2.43 eV, a spread of 14% of r²SCAN's value."}, "rates": {"about": "Each is log₁₀ of a rate in s⁻¹, as ν exp(−E/kT) with that functional's energy. ν is 4.8 THz, the frequency in a sine-shaped well of the limiting hop's r²SCAN height, length and mass. That leaves out the entropy and the number of equivalent hops, which can add two or more decades, and an error of 0.1 eV is 0.75 decades at 400 °C.", "one interstitial's passages over the highest saddle": {"100 °C": {"r²SCAN": -18.1, "PBEsol": -17.0, "RPBE": -20.2, "optB86b-vdW": -15.7}, "400 °C": {"r²SCAN": -4.4, "PBEsol": -3.8, "RPBE": -5.5, "optB86b-vdW": -3.0}, "800 °C": {"r²SCAN": 2.0, "PBEsol": 2.4, "RPBE": 1.3, "optB86b-vdW": 2.8}}}, "the lowest form, in r²SCAN": {"form": "The guest lies off the sites, 1.3 Å from the nearest. Empty or shared sites: Nb (1.3 Å from the guest), Nb (1.6 Å from the guest), Nb (4.2 Å from the guest), Nb (4.5 Å from the guest). An atom of Nb (2.5 Å from the guest) lies off the sites, 1.94 Å from an atom of N. An atom of Nb (2.6 Å from the guest) lies off the sites, 2.01 Å from an atom of N. An atom of Nb (4.5 Å from the guest) lies off the sites, 2.18 Å from an atom of N. An atom of Nb (5.1 Å from the guest) lies off the sites, 1.94 Å from an atom of N.", "guest's nearest atoms' distances, Å": {"N": [1.97, 1.97, 1.99], "Nb": [2.46]}, "guest's Bader charge, e": 0.89, "guest's Bader volume, Å³": 15.0, "guest's moment, μB": 0.0, "relaxation volume, Å³": 32.2, "atoms around the guest (x y z from it, Å)": "N 1.71 -0.97 -0.12; N 0.02 1.97 -0.12; N -1.72 -0.99 -0.10; Nb -0.22 -0.13 -2.45; Nb 0.00 0.00 2.59; Nb -1.46 2.60 1.30; Nb 1.52 -2.56 1.30; Nb -2.99 -0.02 1.30; Nb 2.99 -0.01 1.30; Nb -1.51 -2.58 1.30; Nb 1.49 2.60 1.30; Nb -1.45 2.57 -1.58; Nb 1.50 -2.54 -1.58; N 1.75 -0.99 2.72; N 0.02 2.01 2.72; N -1.75 -1.01 2.71; Nb 2.99 0.00 -1.57; Nb 1.50 2.59 -1.57; Nb -3.03 -0.02 -1.55; Nb -1.54 -2.62 -1.55; N -2.95 1.71 -0.13; N 0.01 -3.41 -0.13"}, "the highest saddle, in r²SCAN": {"on a hop in which": "the guest moves 1.43 Å", "guest's nearest atoms' distances, Å": {"N": [1.84, 2.21, 2.37], "Nb": [2.23, 2.24]}, "guest's Bader charge, e": 0.77, "guest's Bader volume, Å³": 12.4, "guest's moment, μB": 0.0, "relaxation volume, Å³": 26.6, "atoms around the guest (x y z from it, Å)": "N -1.06 0.63 -1.35; N -0.72 0.44 2.04; Nb -0.91 -1.87 0.80; Nb 1.16 1.74 0.79; N 0.69 -2.10 -0.86; N 2.18 0.49 -0.86; Nb -2.23 1.31 0.50; Nb 2.26 -1.28 0.60; Nb -0.83 -1.25 -2.36; Nb 0.69 1.37 -2.36; N 0.76 -2.16 2.11; N 2.27 0.46 2.10; N -2.31 -2.16 -0.90; N 0.73 3.11 -0.90; Nb 2.15 -1.22 -2.29"}, "path": {"about": "Energies here are r²SCAN's with the quicker settings, over form A, which is the lowest with the final ones. These hops can be repeated without end, and each round advances the guest by 2.88 Å along [0 0 1] on average.", "forms": {"A": {"energy, eV": 0.0, "form": "The guest lies off the sites, 1.3 Å from the nearest. Empty or shared sites: Nb (1.3 Å from the guest), Nb (1.6 Å from the guest), Nb (4.2 Å from the guest), Nb (4.5 Å from the guest). An atom of Nb (2.5 Å from the guest) lies off the sites, 1.94 Å from an atom of N. An atom of Nb (2.6 Å from the guest) lies off the sites, 2.01 Å from an atom of N. An atom of Nb (4.5 Å from the guest) lies off the sites, 2.18 Å from an atom of N. An atom of Nb (5.1 Å from the guest) lies off the sites, 1.94 Å from an atom of N."}, "B": {"energy, eV": 0.47, "form": "The guest lies off the sites, 1.22 Å from the nearest. Empty or shared site: N (1.2 Å from the guest). An atom of N lies off the sites, 1.81 Å from the guest."}, "C": {"energy, eV": 1.86, "form": "The guest lies off the sites, 1.4 Å from the nearest. Empty or shared sites: Nb (1.5 Å from the guest), Nb (1.5 Å from the guest). An atom of Nb (2.2 Å from the guest) lies off the sites, 2.08 Å from an atom of N. An atom of Nb (2.2 Å from the guest) lies off the sites, 2.09 Å from an atom of N."}}, "hops": [{"from": "B", "to": "C", "in which": "the guest moves 1.43 Å", "top, eV": 2.28}, {"from": "C", "to": "B", "in which": "the guest moves 1.43 Å", "top, eV": 2.28}]}, "notes_on_the_results": {"doubts": ["The search stopped with hops still untried that might give a lower path."]}, "run_times": ["r²SCAN relaxation of the perfect supercell, in our DFT code (128 atoms): 78 s on 16 vCPUs (AMD EPYC).", "r²SCAN single points at the full cutoff, on the fine mesh with a search for lower electronic states, and on the coarse mesh, in our DFT code, 5 runs (128 to 129 atoms): 513 to 2,701 s each on 16 vCPUs (AMD EPYC, Intel Xeon).", "single points in PBEsol, RPBE, optB86b-vdW, in our DFT code, 2 runs (128 to 129 atoms): 111 to 554 s each on 8 vCPUs (AMD EPYC).", "relaxations of a reference crystal or molecule in each functional, in our DFT code, 8 runs (1 to 2 atoms): 7 to 19 s each on 8 vCPUs (AMD EPYC).", "a search for forms and paths with the learned potential PET-OMat-S 1.0, which only proposes structures (129 atoms): 2,968 s on 8 vCPUs (AMD EPYC).", "a stretch of the search for the lowest path, which is many r²SCAN relaxations and elastic bands, in our DFT code, 9 runs (129 atoms): 2,452 to 3,863 s each on 16 vCPUs (AMD EPYC).", "single points in HSE06, in our DFT code (129 atoms): 1,659 s on 32 vCPUs (Intel Xeon)."]}